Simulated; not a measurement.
{"property": "segregation of a dopant, solute or vacancy to a planar fault", "host": "InAs", "host_structure": "zinc-blende", "fault": "intrinsic stacking fault on (1 1 1)", "guest": "Fe on a site of In, neutral", "series": ["Guests on sites of In at the intrinsic stacking fault on (1 1 1) in zinc-blende InAs"], "definition": "A segregation energy is that of the cell with the guest at a site, less that with it at the reference, 13.7 Å from the fault's middle. A negative one means that the fault binds the guest. The record is for this charge alone, which needn't be the stable one.", "method": "r²SCAN in VASP 6.6.1, with plane waves and PAW, in a fixed periodic cell of 192 sites, in which the faults lie 28 Å apart and the guest 15.0 Å from its images. The learned potential PET-MAD, which knows no charge, relaxed 20 starts, with the guest or its neighbours pushed off each site. r²SCAN relaxed every atom, from each ideal site, shaken and without symmetry. It took the PAW files As, In and Fe, and our own optimiser moved the atoms. Any Bader charges are critic2's, on VASP's grid, and any moments are within the PAW spheres. The plane waves had a cutoff of 350 eV, with Gaussian smearing of 0.01 eV, and energies are taken to zero width. The k-mesh was 2×2×1, shifted off Γ. Each final structure was run with and without spin, unless it had closed shells and a gap of over 0.4 eV, and the lower state kept. HSE06 and PBEsol repeated the main sites as single points on r²SCAN's structures, at 350 and 350 eV. The structures were scaled by 0.999 for PBEsol, which brings the pure host to that functional's own volume. HSE06 began from r²SCAN's spin, at the one k-point (¼, ¼, ¼) and with a coarser grid for the orbitals, and its energies add r²SCAN's change from those to its own mesh and grid. There is no spin–orbit coupling, and no vibration or temperature. Neighbours are listed out to 3.24 Å, or to 1.22 times the nearest one's distance if that is more. The clean fault's and the perfect crystal's values are from smaller cells, with their own meshes and cutoffs.", "known_errors": "No segregation energy has been checked against a measurement. Wider or longer cells moved ten guests' energies by 0.003 eV (3%) on average, and at most by 0.019. A search with about three times the starts, and harder shakes, changed one of 32 cases drawn at random by over 0.01 eV: an interstitial H, by 0.08. None of those guests had a lone pair. Any checks and tests that are quoted were made in another program, our DFT code, on like cells. On 33 cases in semiconductors, the two programs' segregation energies differed on average by 0.005 eV (2%) in r²SCAN and 0.004 (2%) in HSE06, and at most by 0.04 of 1.5 eV.", "segregation_energy_on_the_site_nearest_the_fault's_middle_eV": {"r2SCAN": -0.007, "HSE06": -0.014, "PBEsol": -0.012}, "agreement": "A method is within 0.01 of zero, so the sign is unsure. They span 0.007, or 64% of their mean size.", "lowest_site_near_the_fault": {"height_ang": -3.11, "segregation_energy_eV": {"r2SCAN": -0.011, "HSE06": -0.014, "PBEsol": -0.016}}, "sites": [{"height_ang": 0.44, "segregation_energy_eV": {"r2SCAN": -0.007, "HSE06": -0.014, "PBEsol": -0.012}, "r2SCAN": {"without_the_guest": {"stacking": "hexagonal", "neighbours_ang": "3 As at 2.656, 1 As at 2.662"}, "neighbours_ang": "1 As at 2.456, 2 As at 2.463, 1 As at 2.468", "move_off_the_site_ang": 0.01, "bader_charge_e": 0.8, "moment_muB": 3.59, "gap_on_a_mesh_that_misses_the_band_edges_eV": 0.77}}, {"height_ang": -3.11, "segregation_energy_eV": {"r2SCAN": -0.011, "HSE06": -0.014, "PBEsol": -0.016}, "r2SCAN": {"without_the_guest": {"stacking": "hexagonal", "neighbours_ang": "3 As at 2.656, 1 As at 2.663"}, "neighbours_ang": "4 As at 2.462", "move_off_the_site_ang": 0.01, "bader_charge_e": 0.8, "moment_muB": 3.59, "gap_on_a_mesh_that_misses_the_band_edges_eV": 0.76}}, {"height_ang": 3.99, "segregation_energy_eV": {"r2SCAN": 0.003}, "r2SCAN": {"without_the_guest": {"stacking": "cubic", "neighbours_ang": "4 As at 2.654"}, "neighbours_ang": "2 As at 2.458, 2 As at 2.463", "move_off_the_site_ang": 0.01, "bader_charge_e": 0.8, "moment_muB": 3.59, "gap_on_a_mesh_that_misses_the_band_edges_eV": 0.77}}, {"height_ang": 11.07, "segregation_energy_eV": {"r2SCAN": 0.0}, "r2SCAN": {"without_the_guest": {"stacking": "cubic", "neighbours_ang": "4 As at 2.654"}, "neighbours_ang": "4 As at 2.460", "move_off_the_site_ang": 0.01, "bader_charge_e": 0.8, "moment_muB": 3.59, "gap_on_a_mesh_that_misses_the_band_edges_eV": 0.78}}, {"height_ang": -13.73, "role": "the reference", "stands_at_eV": 0.0, "r2SCAN": {"without_the_guest": {"stacking": "cubic", "neighbours_ang": "4 As at 2.654"}, "neighbours_ang": "3 As at 2.458, 1 As at 2.461", "move_off_the_site_ang": 0.01, "bader_charge_e": 0.8, "moment_muB": 3.59, "gap_on_a_mesh_that_misses_the_band_edges_eV": 0.79}}], "change_in_the_fault's_energy_for_each_percent_of_those_sites_mJ_per_m2": {"about": "It's an estimate for dilute guests spread at random, with no segregation. One part sums the energies on the 3 atomic planes of In nearest the fault, and is uncertain by about 0.1, from the reference alone. The other is from the fault's own stress, as each per cent changes the lattice by −0.089%, taken as alike along all axes.", "r2SCAN": -0.5, "its_parts": {"from_the_sites": -0.2, "from_the_lattice": -0.3}}, "relaxation_volume_at_the_reference_from_the_cell's_pressure_r2SCAN_ang3": -15.4, "clean_fault_r2SCAN": {"energy_mJ_per_m2": 27.8, "expansion_along_the_normal_ang": 0.015, "volume_for_each_site_ang3": 28.82}, "perfect_crystal_r2SCAN": {"space_group": "F-43m (216)", "unstrained_cell_to_which_the_indices_refer": {"a_ang": 6.131, "b_ang": 6.131, "c_ang": 6.131, "alpha": 90.0, "beta": 90.0, "gamma": 90.0}, "bulk_modulus_at_fixed_shape_and_sites_GPa": 59, "unstrained_gap_on_its_own_denser_mesh_eV": 0.04}, "structures_r2SCAN": {"about": "The atoms are those nearest the guest, in Å from it, with z along the fault's normal.", "cell_ang": [[13.006, -7.509, 0.0], [0.0, 15.018, 0.0], [0.0, 0.0, 28.333]], "at_a_height_of_0.44_ang": ["Fe 0.000 0.000 0.000", "As -0.012 -0.005 2.456", "As -0.012 2.319 -0.831", "As 2.003 -1.167 -0.832", "As -2.015 -1.161 -0.827", "In 4.274 -0.008 -0.013", "In 2.128 3.708 -0.013", "In 2.123 -1.236 3.501", "In -0.011 2.459 3.501", "In 2.133 -3.715 -0.015", "In -2.152 3.708 -0.015", "In -2.148 -1.237 3.499", "In 2.131 -1.244 -3.507", "In -0.015 2.472 -3.507", "In -2.158 -3.711 -0.015", "In -4.295 -0.009 -0.014", "In -2.159 -1.243 -3.503", "As -0.015 -0.005 -4.457"], "at_the_reference": ["Fe 0.000 0.000 0.000", "As 0.006 -0.002 2.456", "As -2.008 1.160 -0.815", "As 0.005 -2.322 -0.814", "As 2.014 1.157 -0.813", "In -2.139 1.236 -3.485", "In -2.128 -1.234 3.496", "In 0.007 2.463 3.496", "In 2.153 1.236 -3.484", "In 0.007 -2.480 -3.485", "In 2.140 -1.234 3.495", "In -4.280 0.003 -0.005", "In -2.142 3.707 -0.005", "In -2.131 -3.717 -0.005", "In 2.155 3.705 -0.005", "In 2.143 -3.716 -0.006", "In 4.291 0.004 -0.005"]}, "run_times": ["r²SCAN relaxation of the perfect crystal, in VASP (2 atoms): 139 s on 16 vCPUs (AMD EPYC).", "r²SCAN relaxation of a fault, with single points of it and of the perfect crystal, in VASP (16 atoms): 176 s on 32 vCPUs (AMD EPYC).", "a search of a guest's sites and forms on the learned potential PET-MAD (192 atoms): 93 s on 16 vCPUs (AMD EPYC).", "r²SCAN runs of the wide cell without a guest, in VASP, 2 runs (192 atoms): 974 to 2,440 s each on 32 vCPUs (AMD EPYC).", "r²SCAN relaxation and single point of a guest at one site, in VASP, 5 runs (192 atoms): 5,663 to 16,420 s each on 32 vCPUs (AMD EPYC).", "HSE06 single points on r²SCAN's structures, in VASP, 3 runs (192 atoms): 6,226 to 8,653 s each on 32 vCPUs (AMD EPYC).", "PBEsol search for the perfect crystal's volume, in VASP (2 atoms): 15 s on 16 vCPUs (AMD EPYC).", "PBEsol single points on r²SCAN's structures, in VASP, 3 runs (192 atoms): 1,886 to 2,398 s each on 32 vCPUs (AMD EPYC)."]}